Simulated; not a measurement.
{"formula": "LaCu2GaSi", "space_group": "P4/nmm", "property": "Bader charges", "method": {"name": "r²SCAN, with Bader's analysis of the density", "program": "our DFT code", "known_error": "In our tests on over 100 crystals, our DFT code's and VASP's mean charges of an element differed by 0.01 e in the median, and by about 0.3 e at most, in perchlorates, where our DFT code's match a calculation with all the electrons."}, "notes": ["Sites are numbered by element in the order of the structure's list, and are given only where an element's atoms differ by 0.05 e or more.", "A Bader charge is not an oxidation state: in a salt it's usually smaller, and in an alloy it also counts how the atoms share the space.", "Our own script averages the atoms' charges, and gives any maximum of the density on a bond between two like atoms of a non-metal or metalloid to those atoms.", "Electrons between the atoms, as in an electride, count as an atom's unless the density has a maximum there."], "values": {"mean_charges_e": {"La": 1.53, "Cu": -0.45, "Ga": -0.15, "Si": -0.49}, "charges_of_unlike_sites_e": {"Cu1": -0.31, "Cu2": -0.58}, "mean_basin_volumes_Å3": {"La": 21.0, "Cu": 15.5, "Ga": 17.7, "Si": 18.4}}, "structure": {"origin_choice": 2, "cell": {"a": 4.18, "c": 10.073}, "sites": [["La", "2c", 0.25, 0.25, 0.2406], ["Cu", "2a", 0.75, 0.25, 0], ["Cu", "2c", 0.25, 0.25, 0.6377], ["Ga", "2b", 0.75, 0.25, 0.5], ["Si", "2c", 0.25, 0.25, 0.875]], "relaxed_in": "r²SCAN", "starting_structure": "a guess, made by putting other elements into another crystal's structure, and relaxing or resizing it with learned potentials"}, "ground_state": {"method": "r²SCAN", "program": "our DFT code", "energy_above_hull_meV_per_atom": 0, "magnetic_order": "none"}, "run_times": {"this_property": ["Our DFT code, r²SCAN single point with Bader charges (10 atoms, 486 k-points): 26 s on 4 vCPUs (AMD EPYC)."]}}